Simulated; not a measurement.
{"series": "Ordered monolayers: R–NH₂ → RNH₂*; bare TiC(100); 5.36 molecules per nm²", "what_changes": "the tail", "about": "These values are gathered from the members' own records, and the series may have further members that aren't given here. A pair of members is compared in the methods that have both. The methods disagree on it if two put it in opposite orders, each by more than any stated margin, and it's otherwise too close to tell if one is within that margin. Signs are counted likewise. A percentage is null where the mean size is within the margin. Agreement between methods doesn't show that they're right.", "quantities": [{"quantity": "the energy of the equation, per molecule, in eV", "methods_and_checks": ["Plane-wave PAW DFT in VASP 6.6.1, at 0 K with no vibrations. rev-vdW-DF2 relaxed the structures, and r²SCAN+rVV10, optB88-vdW and BEEF-vdW are single points on those. This slab is thin: with four more planes, two layers' changes of work function moved by 0.10 and 0.06 eV (5 and 19%), and the energy moved by at most 0.05 eV (4%). These calculations missed our marks against measured monolayers, as their changes of work function are off by 69 to 87%, mostly too negative, and their energies are unchecked. A second, harder search of 55 random layers found a packing over 0.1 eV lower for 3 of them, by up to 0.3 eV (16%). It moved their changes of work function, which depend strongly on the packing, by about 0.14 eV (12%) on average, and by up to 1.6 eV."], "members": [{"member": "R = butyl", "rev-vdW-DF2": -1.05, "r²SCAN+rVV10": -1.12, "optB88-vdW": -1.22, "BEEF-vdW": -0.71}, {"member": "R = octyl", "rev-vdW-DF2": -1.37, "r²SCAN+rVV10": -1.46, "optB88-vdW": -1.69, "BEEF-vdW": -0.94}, {"member": "R = dodecyl", "rev-vdW-DF2": -1.68, "r²SCAN+rVV10": -1.78, "optB88-vdW": -2.14, "BEEF-vdW": -1.15}], "agreement": {"margin": 0.1, "all methods": {"on_each_member's_sign": {"agree": 3, "disagree": 0}, "on_each_pair's_order": {"agree": 3, "disagree": 0}}, "r²SCAN+rVV10 against rev-vdW-DF2": {"on_each_member's_sign": {"agree": 3, "disagree": 0}, "on_each_pair's_order": {"agree": 3, "disagree": 0}, "mean_difference": -0.0867, "mean_absolute_difference_as_percent_of_the_mean_size": 6.3, "mean_absolute_difference_in_changes_between_members_as_percent_of_their_mean_size": 4.8}, "optB88-vdW against rev-vdW-DF2": {"on_each_member's_sign": {"agree": 3, "disagree": 0}, "on_each_pair's_order": {"agree": 3, "disagree": 0}, "mean_difference": -0.317, "mean_absolute_difference_as_percent_of_the_mean_size": 23.2, "mean_absolute_difference_in_changes_between_members_as_percent_of_their_mean_size": 46.0}, "BEEF-vdW against rev-vdW-DF2": {"on_each_member's_sign": {"agree": 3, "disagree": 0}, "on_each_pair's_order": {"agree": 3, "disagree": 0}, "mean_difference": 0.433, "mean_absolute_difference_as_percent_of_the_mean_size": 31.7, "mean_absolute_difference_in_changes_between_members_as_percent_of_their_mean_size": 30.2}}}, {"quantity": "the change of work function, in eV", "methods_and_checks": ["Plane-wave PAW DFT in VASP 6.6.1, at 0 K with no vibrations. rev-vdW-DF2 relaxed the structures, and r²SCAN+rVV10, optB88-vdW and BEEF-vdW are single points on those. This slab is thin: with four more planes, two layers' changes of work function moved by 0.10 and 0.06 eV (5 and 19%), and the energy moved by at most 0.05 eV (4%). These calculations missed our marks against measured monolayers, as their changes of work function are off by 69 to 87%, mostly too negative, and their energies are unchecked. A second, harder search of 55 random layers found a packing over 0.1 eV lower for 3 of them, by up to 0.3 eV (16%). It moved their changes of work function, which depend strongly on the packing, by about 0.14 eV (12%) on average, and by up to 1.6 eV."], "members": [{"member": "R = butyl", "rev-vdW-DF2": -2.59, "r²SCAN+rVV10": -2.64, "optB88-vdW": -2.56, "BEEF-vdW": -2.54}, {"member": "R = octyl", "rev-vdW-DF2": -2.58, "r²SCAN+rVV10": -2.64, "optB88-vdW": -2.59, "BEEF-vdW": -2.54}, {"member": "R = dodecyl", "rev-vdW-DF2": -2.58, "r²SCAN+rVV10": -2.63, "optB88-vdW": -2.59, "BEEF-vdW": -2.54}], "agreement": {"margin": 0.3, "all methods": {"on_each_member's_sign": {"agree": 3, "disagree": 0}, "on_each_pair's_order": {"agree": 0, "disagree": 0, "too_close_to_tell": 3}}, "r²SCAN+rVV10 against rev-vdW-DF2": {"on_each_member's_sign": {"agree": 3, "disagree": 0}, "on_each_pair's_order": {"agree": 0, "disagree": 0, "too_close_to_tell": 3}, "mean_difference": -0.0533, "mean_absolute_difference_as_percent_of_the_mean_size": 2.1, "mean_absolute_difference_in_changes_between_members_as_percent_of_their_mean_size": null}, "optB88-vdW against rev-vdW-DF2": {"on_each_member's_sign": {"agree": 3, "disagree": 0}, "on_each_pair's_order": {"agree": 0, "disagree": 0, "too_close_to_tell": 3}, "mean_difference": 0.00333, "mean_absolute_difference_as_percent_of_the_mean_size": 0.6, "mean_absolute_difference_in_changes_between_members_as_percent_of_their_mean_size": null}, "BEEF-vdW against rev-vdW-DF2": {"on_each_member's_sign": {"agree": 3, "disagree": 0}, "on_each_pair's_order": {"agree": 0, "disagree": 0, "too_close_to_tell": 3}, "mean_difference": 0.0433, "mean_absolute_difference_as_percent_of_the_mean_size": 1.7, "mean_absolute_difference_in_changes_between_members_as_percent_of_their_mean_size": null}}}]}